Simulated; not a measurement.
{"reaction": "SiCl(CH3)3 + SiCl2 → CH3Si(CH3)2SiCl3", "what": "Insertion in the gas: SiCl2 inserts into the Si–Cl bond.", "about": "One reaction of two uncharged molecules in the gas. The first is a precursor for atomic layer or chemical vapour deposition, a fragment of one or the product of its earlier exchanges, and the other a co-reactant, etchant, by-product or radical that it may meet. Such reactions run where doses overlap, and are only analogues of those on a surface. The reaction was listed by rule, so the same pair may react faster in another way, and its molecules may never have been made. Each is taken as a monomer, though some, such as BH3 and many of Al's, dimerise. Formulas show which atoms are joined, and no multiple bonds.", "method": {"program": "PySCF 2.15.1, in Gaussian basis sets with density fitting. Elements beyond Kr have scalar-relativistic core potentials, and lighter ones no relativity.", "search": "The learned potential OrbMol-v2 searched each molecule's shapes, conformers and spins. It sought the path from random guesses with the bonds half made, and by drawing the free molecules together, and followed each saddle down on both sides. Isomers of one complex are taken to interconvert freely.", "structures": "The lowest few forms of each molecule and the lowest path's saddles were relaxed in ωB97X-D3(BJ), in def2-TZVP with def2-SVP on C and H. So were that path's intermediates, and the reactants' complex and the deepest one where the potential binds them by over 34 kJ/mol, in one whole spin. That functional also gave the harmonic vibrations (by finite differences), the dipoles, the Mayer bond orders and the Hirshfeld charges, whose free atoms are spherical, spin-restricted Hartree–Fock ones.", "energies": "Single points on those structures in def2-TZVPD, with no counterpoise correction. ωB97M-V is the main method, and each molecule has the spin that is lowest in it. Open shells are unrestricted, and so is a singlet saddle, pair's complex or molecule with a partly filled d shell, where ωB97X-D3(BJ) finds that lower. Those states were tested for stability only in that functional, from which the others start. The d⁰ molecules of Cr, Ru and Os were tested too, unless a doubt says otherwise, but are taken as open shells only where all four functionals prefer that by 8 kJ/mol or more, since exact exchange favours it. Other singlet molecules are restricted and untested. r²SCAN has no exact exchange, and usually puts barriers too low. Spin–orbit coupling is left out, but for the levels of free O, OH and halogen atoms, which are from separate first-order PBE0 runs in our DFT code.", "CCSD(T)": "On restricted Hartree–Fock orbitals with a frozen core, in def2-TZVPP, plus MP2's change on going to def2-QZVPP. It isn't extrapolated to a complete basis. Transition metals' outer s and p shells, and the d shells of Ga to Br and In to I, are correlated in these valence bases with no counterpoise correction, which overbinds their saddles and complexes (by up to 26 kJ/mol, or 39%, in a few tests in MP2).", "thermal_terms": "Ideal gases at 1 bar, of rigid rotors with unscaled harmonic vibrations, each in one conformer. The entropy of modes under about 100 cm⁻¹ is damped by Grimme's formula. All the methods share these terms.", "rates": "Transition-state theory from the free reactants over each saddle, with Eckart's tunnelling. That is in series with their meeting, as hard spheres 5 Å across, and with the products' parting, by detailed balance with such a meeting (or for a single product, with its falling apart at kT/h). They're forward rates, in the limit of high pressure, with any complex in a steady state. An error of 10 kJ/mol changes one eightfold at 300 °C. The shared entropies' error can be tenfold too, and isn't in the spread."}, "known_errors": ["Against measurements on small molecules, ωB97M-V missed three of our five marks. Its reaction enthalpies are off by 7 kJ/mol on average (8%) in 27 cases with no transition metal, which passed, and by 20 (24%) in 14 with one, which missed. Its 16 rates of abstraction are off threefold on average, which passed. Its 12 other rates are off twentyfold, and their changes between like cases by 106%, which missed. The worst are its only two of transition metals: Ti(NMe2)4 with NH3 is ten million times too slow, for no known reason, and Fe(CO)4 with H2, which changes spin, 20,000 times too fast. Its 20 activation energies are off by 7 kJ/mol (42%), which missed. In that order CCSD(T), which lacks that Ti case, is off by 6%, 16%, elevenfold, eightfold and 21%. Four more cases have no calculated rate. Nearly all the rates are of silanes and germanes, and none is of Mo, W, Ru, Rh or Ir, nor of an exchange between centres, a silylation, an addition to an oxo or a transfer of O.", "In 47 random cases with a rate, most of them small, a separate search from other random starts gave one over ten times higher in 1 (2%), by 300,000 times, and over ten times lower in 2.", "DFT refines only the potential's lowest saddle for a stage, unless that fails. "], "molecules": {"SiCl(CH3)3": {"spin": "singlet", "reacting_bonds": ["Si–Cl 2.08 Å, order 1.09"], "charges_e": ["Si +0.39"], "dipole_D": 2.32, "symmetry_number": 3}, "SiCl2": {"spin": "singlet", "dipole_D": 0.89, "symmetry_number": 2}, "CH3Si(CH3)2SiCl3": {"spin": "singlet", "reacting_bonds": ["Si–Si 2.32 Å, order 0.89", "Si–Cl 2.05 Å, order 1.18"], "charges_e": ["Si +0.29", "Si +0.25"], "dipole_D": 3.12, "symmetry_number": 3}}, "the_parted_bond_in_the_product": "Si–Cl 3.61 Å, order 0.02", "reaction_enthalpy_at_298_K_kJ_mol": {"ωB97M-V": -119.7, "PW6B95-D3(BJ)": -130.4, "PBE0-D3(BJ)": -148.5, "r²SCAN-D4": -145.7, "CCSD(T)": -130.3, "range": "28.8 kJ/mol, 21% of their mean size", "signs": "agree"}, "of_which_zero_point_kJ_mol": 5.6, "reaction_entropy_at_298_K_J_mol_K": -170.8, "ωB97M-V_reaction_free_energy_at_1_bar_kJ_mol": {"100 °C": -55.0, "200 °C": -36.6, "300 °C": -18.3, "400 °C": 0.1}, "paths": [{"whole_spin": "singlet", "tries": 128, "path": "The lowest found. A lower one may exist.", "stages": [{"saddle_between": "the reactants' complex and the product, by descents on the potential, whose saddle is like this one", "imaginary_mode_cm-1": "232i", "enthalpy_over_the_free_reactants_at_298_K_kJ_mol": {"ωB97M-V": 53.1, "PW6B95-D3(BJ)": 40.6, "PBE0-D3(BJ)": 29.9, "r²SCAN-D4": 30.6, "CCSD(T)": 56.2, "range": "26.3 kJ/mol, 63% of their mean size", "signs": "agree"}, "of_which_zero_point_kJ_mol": 3.7, "entropy_at_298_K_J_mol_K": -175.6, "parting": ["Si–Cl 2.41 Å, order 0.54"], "forming": ["Si–Si 2.60 Å, order 0.55", "Si–Cl 2.27 Å, order 0.72"], "charge_on_the_first_reactants_atoms_e": 0.12, "structure_Å": "C 0.00 0.00 0.00; H 0.75 -0.11 0.81; H -0.06 1.07 -0.27; H 0.36 -0.56 -0.88; Si -1.64 -0.66 0.63; C -1.40 -2.48 0.93; H -0.37 -2.68 1.26; H -2.11 -2.85 1.68; H -1.57 -3.04 0.00; C -2.16 0.46 2.03; H -1.27 0.83 2.57; H -2.83 -0.07 2.72; H -2.70 1.33 1.64; Cl -2.60 -0.11 -1.51; Cl -4.84 -2.57 -1.26; Si -4.11 -1.02 -0.08; Cl -5.60 0.42 -0.14"}]}], "rates": {"°C": [100, 200, 300, 400], "log10_rate_constant_cm3_per_molecule_and_s": {"ωB97M-V": [-23.1, -21.4, -20.3, -19.5], "PW6B95-D3(BJ)": [-21.3, -20.0, -19.2, -18.5], "PBE0-D3(BJ)": [-19.8, -18.9, -18.2, -17.7], "r²SCAN-D4": [-19.9, -18.9, -18.2, -17.7], "CCSD(T)": [-23.5, -21.8, -20.6, -19.7], "range": [3.7, 2.9, 2.4, 2.0]}, "ωB97M-V_log10_chance_per_collision": [-13.6, -12.0, -10.9, -10.1], "ωB97M-V_limited_at_300_°C_by": "a saddle", "ωB97M-V_tunnelling_factor_at_the_highest_saddle": [1.0, 1.0, 1.0, 1.0]}, "doubts": ["A single product has to lose its energy in collisions, so at a reactor's low pressure the rate can be far lower, or the product may fall apart in another way."], "run_times": ["search over shapes, conformers and spins, with the learned potential OrbMol-v2, 3 runs (3 to 17 atoms): 10 to 33 s each on 4 vCPUs (AMD EPYC).", "ωB97X-D3(BJ) relaxations and vibrations, and single points in four functionals, in PySCF, 2 runs (14 to 17 atoms): 279 to 1,247 s each on 8 vCPUs (AMD EPYC, Intel Xeon).", "ωB97X-D3(BJ) relaxations and vibrations, and single points in four functionals, in PySCF (3 atoms): 74 s on 4 vCPUs (AMD EPYC).", "search for a reaction's path, with the learned potential OrbMol-v2, 2 runs (17 atoms): 384 to 388 s each on 16 vCPUs (AMD EPYC).", "ωB97X-D3(BJ) saddle search and vibrations, and single points in four functionals, in PySCF (17 atoms): 1,157 s on 8 vCPUs (AMD EPYC).", "CCSD(T) in a triple-zeta basis, and MP2 in that and a quadruple-zeta one, in PySCF, 2 runs (17 atoms): 2,738 to 2,835 s each on 32 vCPUs (AMD EPYC).", "CCSD(T) in a triple-zeta basis, and MP2 in that and a quadruple-zeta one, in PySCF (14 atoms): 504 s on 16 vCPUs (AMD EPYC).", "CCSD(T) in a triple-zeta basis, and MP2 in that and a quadruple-zeta one, in PySCF (3 atoms): 32 s on 4 vCPUs (AMD EPYC)."]}